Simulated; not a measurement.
{"series": "Wet etching by water, helped by H₃PO₄, with 3 further water molecules: B(OH)₂ bound to a bridge", "what_changes": "the group that leaves", "about": "These values are gathered from the members' own records, and the series may have further members that aren't given here. A pair of members is compared in the methods that have both. The methods disagree on it if two put it in opposite orders, each by more than any stated margin, and it's otherwise too close to tell if one is within that margin. Signs are counted likewise. A percentage is null where the mean size is within the margin. Agreement between methods doesn't show that they're right.", "quantities": [{"quantity": "the free-energy barrier at 25 °C, in kJ/mol, as the largest rise from the separate reactants, their complex or an intermediate", "methods_and_checks": ["Each cluster is a free molecule, whose name gives the bond that breaks after a dash, or as atoms 1 and 2 of its SMILES, and one step's rate isn't a film's etch rate. The functionals' values are def2-TZVPD single points by PySCF 2.15.1, in SMD water unless another continuum is named, on B3LYP-D4's structures, which a learned potential proposed, and with B3LYP-D4's vibrations. Any CCSD(T) is Psi4 1.11's DLPNO, with MP2's correction to the basis limit and ωB97M-V's solvation. The separate reactants are the cluster alone, and the etchant with its waters, each at 1 mol/L but for water, which is pure. Every method's barrier is along the path whose top is the lowest found by ωB97M-V, though it may start from a minimum beside that path, and every method's highest free energy is on that same path, which needn't be the lowest by the other methods. These calculations missed their check against measurements. ωB97M-V's barriers are 13 kJ/mol (17%) off on average for molecules in water, and order 49 of 53 clearly different pairs rightly, but its differences are about as far off as the measured ones are large. Against films' etch rates it's 27 kJ/mol (30%) off for Si, Ge and their compounds, and 44 (54%) too low for metals' oxides. It orders only 24 of 35 clear pairs of films rightly, and wrongly makes nitride faster than silica in dilute HF, and Ge slower than Si in H₂O₂.", "Water's own path also runs in such a bath, so a barrier above water's doesn't mean that this etchant slows the step."], "members": [{"member": "B(OH)₂–OB(OH)₂", "note": "Associative.", "ωB97M-V": 44.1, "PBE0-D3(BJ)": 44.2, "r²SCAN-D4": 38.5, "LC-ωPBE-D3(BJ)": 45.6, "ωB97M-V in C-PCM": 41.7}, {"member": "B(OH)₂–OSi(OH)₃", "note": "Associative.", "ωB97M-V": 55.9, "PBE0-D3(BJ)": 50.5, "r²SCAN-D4": 47.1, "LC-ωPBE-D3(BJ)": 53.2, "ωB97M-V in C-PCM": 54.5}, {"member": "B(OH)₂–OPO(OH)₂", "note": "Associative.", "ωB97M-V": 31.7, "PBE0-D3(BJ)": 34.1, "r²SCAN-D4": 32.4, "LC-ωPBE-D3(BJ)": 35.0, "ωB97M-V in C-PCM": 43.9}, {"member": "B(OH)₂–NHSiH₃", "note": "Associative. Its record lists a doubt.", "ωB97M-V": 60.7, "PBE0-D3(BJ)": 59.8, "r²SCAN-D4": 58.4, "LC-ωPBE-D3(BJ)": 61.3}, {"member": "B(OH)₂–NHBH₂", "note": "Associative.", "ωB97M-V": 85.2, "PBE0-D3(BJ)": 71.8, "r²SCAN-D4": 65.9, "LC-ωPBE-D3(BJ)": 74.3, "ωB97M-V in C-PCM": 88.2}]}, {"quantity": "the path's highest free energy above the separate reactants at 25 °C, in kJ/mol", "methods_and_checks": ["Each cluster is a free molecule, whose name gives the bond that breaks after a dash, or as atoms 1 and 2 of its SMILES, and one step's rate isn't a film's etch rate. The functionals' values are def2-TZVPD single points by PySCF 2.15.1, in SMD water unless another continuum is named, on B3LYP-D4's structures, which a learned potential proposed, and with B3LYP-D4's vibrations. Any CCSD(T) is Psi4 1.11's DLPNO, with MP2's correction to the basis limit and ωB97M-V's solvation. The separate reactants are the cluster alone, and the etchant with its waters, each at 1 mol/L but for water, which is pure. Every method's barrier is along the path whose top is the lowest found by ωB97M-V, though it may start from a minimum beside that path, and every method's highest free energy is on that same path, which needn't be the lowest by the other methods. These calculations missed their check against measurements. ωB97M-V's barriers are 13 kJ/mol (17%) off on average for molecules in water, and order 49 of 53 clearly different pairs rightly, but its differences are about as far off as the measured ones are large. Against films' etch rates it's 27 kJ/mol (30%) off for Si, Ge and their compounds, and 44 (54%) too low for metals' oxides. It orders only 24 of 35 clear pairs of films rightly, and wrongly makes nitride faster than silica in dilute HF, and Ge slower than Si in H₂O₂.", "Water's own path also runs in such a bath, so a barrier above water's doesn't mean that this etchant slows the step."], "members": [{"member": "B(OH)₂–OB(OH)₂", "ωB97M-V": 44.1, "PBE0-D3(BJ)": 44.2, "r²SCAN-D4": 38.5, "LC-ωPBE-D3(BJ)": 45.6, "ωB97M-V in C-PCM": 41.7}, {"member": "B(OH)₂–OSi(OH)₃", "ωB97M-V": 55.9, "PBE0-D3(BJ)": 50.5, "r²SCAN-D4": 47.1, "LC-ωPBE-D3(BJ)": 53.2, "ωB97M-V in C-PCM": 54.5}, {"member": "B(OH)₂–OPO(OH)₂", "ωB97M-V": 21.8, "PBE0-D3(BJ)": 14.7, "r²SCAN-D4": 10.3, "LC-ωPBE-D3(BJ)": 20.1, "ωB97M-V in C-PCM": 29.9}, {"member": "B(OH)₂–NHSiH₃", "ωB97M-V": 60.7, "PBE0-D3(BJ)": 59.8, "r²SCAN-D4": 58.4, "LC-ωPBE-D3(BJ)": 61.3}, {"member": "B(OH)₂–NHBH₂", "ωB97M-V": 85.2, "PBE0-D3(BJ)": 71.8, "r²SCAN-D4": 65.9, "LC-ωPBE-D3(BJ)": 74.3, "ωB97M-V in C-PCM": 88.2}]}]}